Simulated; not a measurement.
{"material": "amorphous Si₆₁Ta₁₈Al₁₆Ti₅ oxide", "family": "silicate, aluminate and oxynitride glasses", "design": {"Al": 16, "Mg": 0, "Sr": 0, "La": 0, "Y": 0, "Sc": 0, "Ta": 18, "Ti": 5, "nitrogen": 0}, "nominal_atomic_percent": {"Si": 20.27, "Ta": 5.98, "Al": 5.32, "Ti": 1.66, "O": 66.78}, "method": "One small cell of this glass, which a learned potential quenched from the melt. r²SCAN in the DFT code relaxed the atoms without spin, in a cell whose volume the potential had set, and HSE06 was run on the result. A gap lies between a cell's highest filled and lowest empty levels at Γ, so tail and defect states count. The formation energy is from the elements' crystals and O₂ and N₂ molecules, with no correction. The quench is many orders of magnitude faster than any real melt's, and the glass has no hydrogen or pores, so a deposited film may be denser or lighter. This composition may crystallise or unmix when it is really melted.", "check_against_measurements": "None of these values has been checked against measurements.", "atoms_in_the_cell": {"Al": 5, "O": 54, "Si": 16, "Ta": 5, "Ti": 1}, "shows_crystalline_order": false, "formation_energy_ev_per_atom": -2.954, "r2scan_gap_ev": 3.773, "hse06_gap_ev": 5.135, "relaxation": {"converged": true, "steps": 7, "energy_change_ev": -0.219, "largest_force_left_ev_per_angstrom": 0.03}, "structure_from_the_learned_potential": {"cubic_cell_side_angstrom": 10.796, "positions_angstrom": {"Al": [[6.279, 8.349, 2.047], [7.024, 5.97, 0.828], [7.778, 0.041, 6.216], [8.694, 7.964, 10.39], [2.69, 4.086, 8.389]], "O": [[5.657, 4.299, 3.814], [10.401, 0.279, 1.737], [0.33, 4.168, 4.603], [1.657, 9.837, 5.407], [3.214, 4.064, 4.66], [7.419, 7.768, 0.811], [4.669, 1.845, 4.209], [5.602, 5.548, 10.639], [1.334, 2.219, 1.654], [5.846, 2.283, 6.458], [9.629, 1.842, 9.223], [3.584, 0.739, 6.317], [2.097, 8.106, 9.636], [7.469, 5.954, 4.562], [10.028, 4.05, 0.451], [1.419, 2.988, 8.946], [6.544, 4.824, 6.841], [6.019, 10.678, 5.6], [1.134, 9.068, 2.278], [6.305, 0.441, 10.223], [6.008, 6.54, 2.357], [0.322, 1.537, 4.058], [6.723, 3.066, 8.788], [3.938, 10.01, 9.821], [4.078, 1.032, 0.807], [4.98, 6.718, 4.77], [8.757, 6.145, 10.334], [3.128, 5.724, 9.177], [3.024, 6.229, 0.673], [1.711, 6.909, 4.492], [3.514, 3.717, 10.46], [9.995, 4.362, 8.65], [7.765, 4.621, 1.638], [8.252, 8.337, 8.773], [10.022, 8.82, 0.337], [10.687, 2.416, 6.888], [3.869, 8.957, 6.433], [0.603, 6.03, 10.172], [7.672, 0.602, 7.87], [2.056, 10.169, 8.04], [8.576, 6.58, 6.82], [6.419, 8.074, 6.738], [5.319, 9.502, 1.226], [3.782, 8.944, 3.797], [8.592, 1.258, 5.251], [3.806, 3.377, 2.248], [7.995, 2.259, 0.461], [4.284, 3.752, 7.848], [6.491, 8.81, 3.726], [8.787, 4.059, 5.718], [1.398, 10.322, 10.707], [8.586, 9.301, 6.299], [9.526, 2.691, 2.541], [1.866, 4.936, 7.016]], "Si": [[0.294, 9.794, 1.011], [2.381, 9.699, 9.564], [6.028, 5.862, 3.852], [5.007, 1.182, 5.656], [7.864, 5.349, 6.03], [2.084, 6.613, 10.152], [4.365, 3.365, 3.741], [10.666, 2.852, 8.473], [2.778, 10.142, 6.594], [10.021, 5.153, 10.071], [5.81, 3.534, 7.5], [0.031, 1.665, 2.469], [8.754, 3.425, 1.278], [4.973, 10.613, 0.141], [4.057, 5.252, 10.583], [8.012, 8.092, 7.208]], "Ta": [[7.663, 1.583, 9.44], [9.906, 2.581, 5.216], [5.367, 8.552, 5.221], [1.769, 5.089, 5.207], [2.006, 8.705, 3.926]], "Ti": [[3.012, 2.459, 0.959]]}}, "structure_relaxed_by_dft": {"cubic_cell_side_angstrom": 10.796, "positions_angstrom": {"Al": [[6.247, 8.334, 2.067], [7.014, 5.961, 0.861], [7.803, 0.023, 6.239], [8.682, 7.961, 10.398], [2.682, 4.095, 8.329]], "O": [[5.664, 4.275, 3.839], [10.397, 0.324, 1.696], [0.386, 4.225, 4.617], [1.653, 9.875, 5.411], [3.246, 4.013, 4.704], [7.409, 7.754, 0.839], [4.696, 1.79, 4.222], [5.604, 5.535, 10.652], [1.335, 2.246, 1.615], [5.867, 2.273, 6.446], [9.614, 1.874, 9.17], [3.604, 0.735, 6.343], [2.104, 8.103, 9.641], [7.407, 6.004, 4.599], [10.032, 4.058, 0.42], [1.423, 2.994, 8.886], [6.564, 4.807, 6.85], [6.028, 10.629, 5.627], [1.11, 9.103, 2.281], [6.292, 0.432, 10.258], [5.959, 6.518, 2.369], [0.325, 1.568, 4.028], [6.713, 3.045, 8.791], [3.945, 9.992, 9.809], [4.041, 0.997, 0.8], [4.899, 6.688, 4.779], [8.775, 6.162, 10.319], [3.124, 5.699, 9.175], [3.039, 6.245, 0.655], [1.725, 6.943, 4.492], [3.543, 3.707, 10.508], [10.013, 4.397, 8.624], [7.797, 4.65, 1.678], [8.239, 8.363, 8.777], [10.009, 8.848, 0.331], [10.695, 2.457, 6.85], [3.837, 8.945, 6.432], [0.614, 6.031, 10.164], [7.64, 0.58, 7.88], [2.043, 10.178, 8.046], [8.595, 6.564, 6.83], [6.447, 8.031, 6.717], [5.292, 9.481, 1.232], [3.721, 8.942, 3.763], [8.63, 1.26, 5.3], [3.822, 3.342, 2.289], [7.998, 2.318, 0.438], [4.291, 3.737, 7.843], [6.431, 8.75, 3.76], [8.776, 4.074, 5.648], [1.404, 10.326, 10.699], [8.606, 9.277, 6.291], [9.546, 2.73, 2.542], [1.865, 4.973, 6.978]], "Si": [[0.286, 9.819, 1.003], [2.384, 9.695, 9.564], [5.982, 5.857, 3.867], [5.038, 1.139, 5.677], [7.865, 5.355, 6.022], [2.09, 6.61, 10.146], [4.389, 3.31, 3.782], [10.655, 2.88, 8.456], [2.777, 10.154, 6.604], [10.024, 5.17, 10.052], [5.821, 3.515, 7.489], [0.046, 1.7, 2.439], [8.77, 3.451, 1.27], [4.965, 10.595, 0.147], [4.061, 5.249, 10.581], [8.047, 8.077, 7.211]], "Ta": [[7.651, 1.567, 9.446], [9.9, 2.594, 5.191], [5.356, 8.499, 5.276], [1.828, 5.121, 5.176], [1.968, 8.735, 3.936]], "Ti": [[3.035, 2.445, 0.979]]}}, "run_times": ["a learned potential's quench at 7 K/ps in LAMMPS, 4 melts to a run, 4 runs (398 to 403 atoms): 3,275 to 3,586 s each on 4 vCPUs (AMD EPYC).", "a learned potential's quench of 6 small cells in LAMMPS (81 atoms): 210 s on 4 vCPUs (AMD EPYC).", "r²SCAN relaxation, 6 runs (78 to 81 atoms): 35 to 76 s each on 16 vCPUs (Intel Xeon).", "r²SCAN single point, 6 runs (78 to 81 atoms): 9 to 23 s each on 16 vCPUs (Intel Xeon).", "HSE06 single point, 6 runs (78 to 81 atoms): 20 to 34 s each on 16 vCPUs (Intel Xeon)."]}